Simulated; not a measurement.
{"series": "Wet etching by F⁻ with NH₄⁺, with 3 further water molecules: Si–OSi(OH)₃, with OH or CH₃ on the centre", "what_changes": "the number of CH₃ groups on the centre", "about": "These values are gathered from the members' own records, and the series may have further members that aren't given here. A pair of members is compared in the methods that have both. The methods disagree on it if two put it in opposite orders, each by more than any stated margin, and it's otherwise too close to tell if one is within that margin. Signs are counted likewise. A percentage is null where the mean size is within the margin. Agreement between methods doesn't show that they're right.", "quantities": [{"quantity": "the free-energy barrier at 25 °C, in kJ/mol, as the largest rise from the separate reactants, their complex or an intermediate", "methods_and_checks": ["Each cluster is a free molecule, whose name gives the bond that breaks after a dash, or as atoms 1 and 2 of its SMILES, and one step's rate isn't a film's etch rate. The functionals' values are def2-TZVPD single points by PySCF 2.15.1, in SMD water unless another continuum is named, on B3LYP-D4's structures, which a learned potential proposed, and with B3LYP-D4's vibrations. Any CCSD(T) is Psi4 1.11's DLPNO, with MP2's correction to the basis limit and ωB97M-V's solvation. The separate reactants are the cluster alone, and the etchant with its waters, each at 1 mol/L but for water, which is pure. Every method's barrier is along the path whose top is the lowest found by ωB97M-V, though it may start from a minimum beside that path, and every method's highest free energy is on that same path, which needn't be the lowest by the other methods. These calculations missed their check against measurements. ωB97M-V's barriers are 13 kJ/mol (17%) off on average for molecules in water, and order 49 of 53 clearly different pairs rightly, but its differences are about as far off as the measured ones are large. Against films' etch rates it's 27 kJ/mol (30%) off for Si, Ge and their compounds, and 44 (54%) too low for metals' oxides. It orders only 24 of 35 clear pairs of films rightly, and wrongly makes nitride faster than silica in dilute HF, and Ge slower than Si in H₂O₂.", "The etchant's parts start together, and the cost of bringing them together from a dilute bath is left out."], "members": [{"member": "Si(OH)₃–OSi(OH)₃", "note": "Associative. Its zero leaves out the coming together of F⁻ and NH₄⁺ from a dilute bath, whose free energy is −6 kJ/mol by ωB97M-V at 1 mol/L, from three waters round each.", "ωB97M-V": 58.8, "PBE0-D3(BJ)": 57.4, "r²SCAN-D4": 53.1, "LC-ωPBE-D3(BJ)": 68.6, "ωB97M-V in C-PCM": 51.7}, {"member": "Si(CH₃)(OH)₂–OSi(OH)₃", "note": "Associative. Its zero leaves out the coming together of F⁻ and NH₄⁺ from a dilute bath, whose free energy is −6 kJ/mol by ωB97M-V at 1 mol/L, from three waters round each.", "ωB97M-V": 70.2, "PBE0-D3(BJ)": 67.8, "r²SCAN-D4": 61.3, "LC-ωPBE-D3(BJ)": 79.5, "ωB97M-V in C-PCM": 63.2}, {"member": "Si(CH₃)₂(OH)–OSi(OH)₃", "note": "Associative. Its zero leaves out the coming together of F⁻ and NH₄⁺ from a dilute bath, whose free energy is −6 kJ/mol by ωB97M-V at 1 mol/L, from three waters round each.", "ωB97M-V": 81.1, "PBE0-D3(BJ)": 81.2, "r²SCAN-D4": 75.3, "LC-ωPBE-D3(BJ)": 89.9, "ωB97M-V in C-PCM": 72.4}, {"member": "Si(CH₃)₃–OSi(OH)₃", "note": "Associative. Its zero leaves out the coming together of F⁻ and NH₄⁺ from a dilute bath, whose free energy is −6 kJ/mol by ωB97M-V at 1 mol/L, from three waters round each.", "ωB97M-V": 97.7, "PBE0-D3(BJ)": 99.9, "r²SCAN-D4": 96.3, "LC-ωPBE-D3(BJ)": 108.7, "ωB97M-V in C-PCM": 94.6}], "agreement": {"margin": 4.0, "all methods": {"on_each_member's_sign": {"agree": 4, "disagree": 0}, "on_each_pair's_order": {"agree": 6, "disagree": 0}}, "PBE0-D3(BJ) against ωB97M-V": {"on_each_member's_sign": {"agree": 4, "disagree": 0}, "on_each_pair's_order": {"agree": 6, "disagree": 0}, "mean_difference": -0.375, "mean_absolute_difference_as_percent_of_the_mean_size": 2.0, "mean_absolute_difference_in_changes_between_members_as_percent_of_their_mean_size": 12.0}, "r²SCAN-D4 against ωB97M-V": {"on_each_member's_sign": {"agree": 4, "disagree": 0}, "on_each_pair's_order": {"agree": 6, "disagree": 0}, "mean_difference": -5.45, "mean_absolute_difference_as_percent_of_the_mean_size": 7.1, "mean_absolute_difference_in_changes_between_members_as_percent_of_their_mean_size": 17.7}, "LC-ωPBE-D3(BJ) against ωB97M-V": {"on_each_member's_sign": {"agree": 4, "disagree": 0}, "on_each_pair's_order": {"agree": 6, "disagree": 0}, "mean_difference": 9.73, "mean_absolute_difference_as_percent_of_the_mean_size": 12.6, "mean_absolute_difference_in_changes_between_members_as_percent_of_their_mean_size": 5.6}, "ωB97M-V in C-PCM against ωB97M-V": {"on_each_member's_sign": {"agree": 4, "disagree": 0}, "on_each_pair's_order": {"agree": 6, "disagree": 0}, "mean_difference": -6.47, "mean_absolute_difference_as_percent_of_the_mean_size": 8.4, "mean_absolute_difference_in_changes_between_members_as_percent_of_their_mean_size": 13.2}}}, {"quantity": "the path's highest free energy above the separate reactants at 25 °C, in kJ/mol", "methods_and_checks": ["Each cluster is a free molecule, whose name gives the bond that breaks after a dash, or as atoms 1 and 2 of its SMILES, and one step's rate isn't a film's etch rate. The functionals' values are def2-TZVPD single points by PySCF 2.15.1, in SMD water unless another continuum is named, on B3LYP-D4's structures, which a learned potential proposed, and with B3LYP-D4's vibrations. Any CCSD(T) is Psi4 1.11's DLPNO, with MP2's correction to the basis limit and ωB97M-V's solvation. The separate reactants are the cluster alone, and the etchant with its waters, each at 1 mol/L but for water, which is pure. Every method's barrier is along the path whose top is the lowest found by ωB97M-V, though it may start from a minimum beside that path, and every method's highest free energy is on that same path, which needn't be the lowest by the other methods. These calculations missed their check against measurements. ωB97M-V's barriers are 13 kJ/mol (17%) off on average for molecules in water, and order 49 of 53 clearly different pairs rightly, but its differences are about as far off as the measured ones are large. Against films' etch rates it's 27 kJ/mol (30%) off for Si, Ge and their compounds, and 44 (54%) too low for metals' oxides. It orders only 24 of 35 clear pairs of films rightly, and wrongly makes nitride faster than silica in dilute HF, and Ge slower than Si in H₂O₂.", "The etchant's parts start together, and the cost of bringing them together from a dilute bath is left out."], "members": [{"member": "Si(OH)₃–OSi(OH)₃", "ωB97M-V": 58.8, "PBE0-D3(BJ)": 57.4, "r²SCAN-D4": 52.5, "LC-ωPBE-D3(BJ)": 68.6, "ωB97M-V in C-PCM": 51.7}, {"member": "Si(CH₃)(OH)₂–OSi(OH)₃", "ωB97M-V": 70.2, "PBE0-D3(BJ)": 67.8, "r²SCAN-D4": 61.3, "LC-ωPBE-D3(BJ)": 79.5, "ωB97M-V in C-PCM": 63.2}, {"member": "Si(CH₃)₂(OH)–OSi(OH)₃", "ωB97M-V": 81.1, "PBE0-D3(BJ)": 81.2, "r²SCAN-D4": 75.3, "LC-ωPBE-D3(BJ)": 89.9, "ωB97M-V in C-PCM": 72.4}, {"member": "Si(CH₃)₃–OSi(OH)₃", "ωB97M-V": 97.7, "PBE0-D3(BJ)": 99.9, "r²SCAN-D4": 96.3, "LC-ωPBE-D3(BJ)": 108.7, "ωB97M-V in C-PCM": 94.6}], "agreement": {"margin": 4.0, "all methods": {"on_each_member's_sign": {"agree": 4, "disagree": 0}, "on_each_pair's_order": {"agree": 6, "disagree": 0}}, "PBE0-D3(BJ) against ωB97M-V": {"on_each_member's_sign": {"agree": 4, "disagree": 0}, "on_each_pair's_order": {"agree": 6, "disagree": 0}, "mean_difference": -0.375, "mean_absolute_difference_as_percent_of_the_mean_size": 2.0, "mean_absolute_difference_in_changes_between_members_as_percent_of_their_mean_size": 12.0}, "r²SCAN-D4 against ωB97M-V": {"on_each_member's_sign": {"agree": 4, "disagree": 0}, "on_each_pair's_order": {"agree": 6, "disagree": 0}, "mean_difference": -5.6, "mean_absolute_difference_as_percent_of_the_mean_size": 7.3, "mean_absolute_difference_in_changes_between_members_as_percent_of_their_mean_size": 18.0}, "LC-ωPBE-D3(BJ) against ωB97M-V": {"on_each_member's_sign": {"agree": 4, "disagree": 0}, "on_each_pair's_order": {"agree": 6, "disagree": 0}, "mean_difference": 9.73, "mean_absolute_difference_as_percent_of_the_mean_size": 12.6, "mean_absolute_difference_in_changes_between_members_as_percent_of_their_mean_size": 5.6}, "ωB97M-V in C-PCM against ωB97M-V": {"on_each_member's_sign": {"agree": 4, "disagree": 0}, "on_each_pair's_order": {"agree": 6, "disagree": 0}, "mean_difference": -6.47, "mean_absolute_difference_as_percent_of_the_mean_size": 8.4, "mean_absolute_difference_in_changes_between_members_as_percent_of_their_mean_size": 13.2}}}]}